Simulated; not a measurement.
{"reaction": "Mo(cyclo[CH2CHCHCHCHCHCH])(CO)2 + HOSiH2OSiH2OH → MoH(cyclo[CH2CHCHCHCHCHCH])(OSiH2OSiH2OH)(CO)2", "site": "HOSiH2OSiH2OH stands for a pair of neighbouring silanols. The surface is silica.", "fragment": "Mo(cyclo[CH2CHCHCHCHCHCH])(CO)2 is a fragment of the precursor Mo(cyclo[CH2CHCHCHCHCHCH])(CO)3, and the cost of making it is left out.", "what": "Oxidative addition. It breaks H–O, and makes Mo–H and Mo–O.", "about": "In area-selective deposition, unwanted growth often starts at a few sites or flaws of the surface that should stay bare. This is one first reaction at such a site, of a precursor, a fragment of one, an inhibitor, a co-reactant or a by-product. The second reactant is a small molecule that stands for one site of a surface, and its other groups only cap the bonds that would go on into the solid. It's free in the gas, so it lacks the solid's stiffness, crowding and neighbouring sites, and a cap that bends round and binds can set a value or a trend. Each molecule is taken as a monomer, though some dimerise, as many of Al's do. The entropies and rates are those of two free molecules, so they don't give a chance of sticking to a surface. The reaction was listed by rule, so the same pair may react faster in another way, and its molecules may never have been made. A complex may be held by a cap, and needn't be the lowest. Formulas show which atoms were joined at the start, and no multiple bonds.", "method": {"program": "PySCF 2.15.1, in Gaussian basis sets with density fitting. Elements beyond Kr have scalar-relativistic core potentials, and lighter ones no relativity.", "search": "The learned potential OrbMol-v2 searched each molecule's shapes, conformers and spins. It sought the path from random guesses with the bonds half made, and by drawing the free molecules together, and followed each saddle down on both sides. Isomers of one complex are taken to interconvert freely.", "structures": "The lowest few forms of each molecule and the lowest path's saddles were relaxed in ωB97X-D3(BJ), in def2-TZVP with def2-SVP on C and H. So were that path's intermediates, and the reactants' complex and the deepest one where the potential binds them by over 34 kJ/mol, in one whole spin. That functional also gave the harmonic vibrations (by finite differences), the dipoles, the Mayer bond orders and the Hirshfeld charges, whose free atoms are spherical, spin-restricted Hartree–Fock ones.", "energies": "Single points on those structures in def2-TZVPD, with no counterpoise correction. ωB97M-V is the main method, and each molecule has the spin that is lowest in it. Open shells are unrestricted, and so is a singlet saddle, pair's complex or molecule with a partly filled d shell, where ωB97X-D3(BJ) finds that lower. Those states were tested for stability only in that functional, from which the others start. The d⁰ molecules of Cr, Ru and Os were tested too, unless a doubt says otherwise, but are taken as open shells only where all four functionals prefer that by 8 kJ/mol or more, since exact exchange favours it. Other singlet molecules are restricted and untested. r²SCAN has no exact exchange, and usually puts barriers too low. Spin–orbit coupling is left out, but for the levels of free O, OH and halogen atoms, which are from separate first-order PBE0 runs in our DFT code.", "thermal_terms": "Ideal gases at 1 bar, of rigid rotors with unscaled harmonic vibrations, each in one conformer. The entropy of modes under about 100 cm⁻¹ is damped by Grimme's formula. All the methods share these terms.", "rates": "Transition-state theory from the free reactants over each saddle, with Eckart's tunnelling. That is in series with their meeting, as hard spheres 5 Å across, and with the products' parting, by detailed balance with such a meeting (or for a single product, with its falling apart at kT/h). They're forward rates, in the limit of high pressure, with any complex in a steady state. An error of 10 kJ/mol changes one eightfold at 300 °C. The shared entropies' error can be tenfold too, and isn't in the spread."}, "known_errors": ["Against measurements on small molecules, ωB97M-V missed three of our five marks. Its reaction enthalpies are off by 7 kJ/mol on average (8%) in 27 cases with no transition metal, which passed, and by 20 (24%) in 14 with one, which missed. Its 16 rates of abstraction are off threefold on average, which passed. Its 12 other rates are off twentyfold, and their changes between like cases by 106%, which missed. The worst are its only two of transition metals: Ti(NMe2)4 with NH3 is ten million times too slow, for no known reason, and Fe(CO)4 with H2, which changes spin, 20,000 times too fast. Its 20 activation energies are off by 7 kJ/mol (42%), which missed. In that order CCSD(T), which lacks that Ti case, is off by 6%, 16%, elevenfold, eightfold and 21%. Four more cases have no calculated rate. Nearly all the rates are of silanes and germanes, and none is of Mo, W, Ru, Rh or Ir, nor of an exchange between centres, a silylation, an addition to an oxo or a transfer of O.", "In 47 random cases with a rate, most of them small, a separate search from other random starts gave one over ten times higher in 1 (2%), by 300,000 times, and over ten times lower in 2.", "DFT refines only the potential's lowest saddle for a stage, unless that fails. ", "No site's model was checked against a measurement on a surface. So a small difference between two sites may be chance."], "molecules": {"Mo(cyclo[CH2CHCHCHCHCHCH])(CO)2": {"spin": "singlet", "charges_e": ["Mo +0.37"], "dipole_D": 3.88, "symmetry_number": 1}, "HOSiH2OSiH2OH": {"spin": "singlet", "reacting_bonds": ["H–O 0.97 Å, order 0.93"], "dipole_D": 2.44, "symmetry_number": 1}, "MoH(cyclo[CH2CHCHCHCHCHCH])(OSiH2OSiH2OH)(CO)2": {"spin": "singlet", "reacting_bonds": ["Mo–H 1.70 Å, order 0.79", "Mo–O 2.10 Å, order 0.54"], "charges_e": ["Mo +0.43"], "dipole_D": 5.6, "symmetry_number": 1}}, "the_parted_bond_in_the_product": "H–O 3.57 Å, order 0.00", "reaction_enthalpy_at_298_K_kJ_mol": {"ωB97M-V": -92.8, "PW6B95-D3(BJ)": -75.3, "PBE0-D3(BJ)": -72.4, "r²SCAN-D4": -82.3, "range": "20.4 kJ/mol, 25% of their mean size", "signs": "agree"}, "of_which_zero_point_kJ_mol": -0.1, "reaction_entropy_at_298_K_J_mol_K": -201.0, "ωB97M-V_reaction_free_energy_at_1_bar_kJ_mol": {"100 °C": -17.0, "200 °C": 4.3, "300 °C": 25.6, "400 °C": 46.9}, "paths": [{"whole_spin": "singlet", "tries": 336, "path": "The lowest found. A lower one may exist.", "stages": [{"saddle_between": "the reactants' complex and the product, by descents on the potential, whose saddle is like this one", "imaginary_mode_cm-1": "1170i", "enthalpy_over_the_free_reactants_at_298_K_kJ_mol": {"ωB97M-V": -11.2, "PW6B95-D3(BJ)": -10.1, "PBE0-D3(BJ)": -17.8, "r²SCAN-D4": -30.4, "range": "20.3 kJ/mol, 117% of their mean size", "signs": "agree"}, "of_which_zero_point_kJ_mol": -6.0, "entropy_at_298_K_J_mol_K": -209.1, "parting": ["H–O 1.40 Å, order 0.23"], "forming": ["Mo–H 1.70 Å, order 0.56", "Mo–O 2.22 Å, order 0.32"], "charge_on_the_first_reactants_atoms_e": 0.28, "structure_Å": "Mo 0.00 0.00 0.00; C 0.52 -1.60 1.61; H 1.49 -1.79 2.07; C 0.27 -2.26 0.39; H 1.07 -2.90 0.03; C -0.81 -2.03 -0.53; H -0.67 -2.46 -1.52; C -1.90 -1.15 -0.32; H -2.55 -1.01 -1.19; C -2.52 -0.92 1.05; H -2.81 -1.87 1.53; H -3.43 -0.32 0.92; C -1.54 -0.15 1.91; H -1.91 0.74 2.45; C -0.29 -0.60 2.26; H 0.25 -0.02 3.02; C -1.24 1.35 -0.78; O -2.03 2.06 -1.22; C 1.02 -0.14 -1.67; O 1.63 -0.23 -2.64; O 1.41 1.50 0.84; H 1.01 1.29 -0.48; Si 1.02 2.74 1.80; H -0.45 2.95 1.88; H 1.67 3.99 1.33; O 1.55 2.41 3.32; Si 2.84 1.51 3.81; H 4.05 2.37 3.76; H 2.60 1.02 5.18; O 3.00 0.20 2.82; H 2.73 0.40 1.91"}], "lowest_complexes_found": [{"what": "the reactants' complex", "enthalpy_over_the_free_reactants_at_298_K_kJ_mol": {"ωB97M-V": -115.7, "PW6B95-D3(BJ)": -112.8, "PBE0-D3(BJ)": -121.4, "r²SCAN-D4": -115.4, "range": "8.6 kJ/mol, 7% of their mean size", "signs": "agree"}, "entropy_at_298_K_J_mol_K": -200.1, "parting": ["H–O 0.96 Å, order 0.92"], "forming": ["Mo–H 3.50 Å, order 0.00", "Mo–O 3.58 Å, order 0.00"], "other_bonds_between_the_two": ["Mo–Si 2.49 Å, order 0.71", "Mo–H 1.71 Å, order 0.57"], "charge_on_the_first_reactants_atoms_e": 0.24}]}], "rates": {"°C": [100, 200, 300, 400], "log10_rate_constant_cm3_per_molecule_and_s": {"ωB97M-V": [-15.9, -16.1, -16.2, -16.2], "PW6B95-D3(BJ)": [-16.0, -16.2, -16.3, -16.3], "PBE0-D3(BJ)": [-14.9, -15.3, -15.6, -15.7], "r²SCAN-D4": [-13.2, -13.9, -14.4, -14.8], "range": [2.8, 2.3, 1.9, 1.5]}, "ωB97M-V_log10_chance_per_collision": [-6.3, -6.5, -6.7, -6.8], "ωB97M-V_limited_at_300_°C_by": "a saddle", "ωB97M-V_tunnelling_factor_at_the_highest_saddle": [1.0, 1.0, 1.0, 1.0]}, "doubts": ["Some of these results are doubtful; see the notes after them."], "notes_on_the_results": {"doubts": ["The proton passes straight from the first OH. ", "In ωB97X-D3(BJ) MoH(cyclo[CH2CHCHCHCHCHCH])(OSiH2OSiH2OH)(CO)2 has a singlet form at least 53 kJ/mol lower, in which a new C–H bond has formed and a ligand has left the Mo, so it may not last.", "Its highest saddle lies below the free reactants in electronic energy, where transition-state theory overstates the rate. No barrier was sought on the way into the complex before it.", "The product's values are for its lowest isomer, whose new ligands are 139° apart. The path may end in a higher isomer that has them side by side, and no way between the two was sought."]}, "run_times": ["search over shapes, conformers and spins, with the learned potential OrbMol-v2, 2 runs (11 to 20 atoms): 36 to 135 s each on 4 vCPUs (Intel Xeon).", "ωB97X-D3(BJ) relaxations and vibrations, and single points in four functionals, in PySCF, 2 runs (11 to 20 atoms): 267 to 4,567 s each on 8 vCPUs (AMD EPYC).", "search over shapes, conformers and spins, with the learned potential OrbMol-v2 (31 atoms): 525 s on 16 vCPUs (AMD EPYC).", "ωB97X-D3(BJ) relaxations and vibrations, and single points in four functionals, in PySCF, 2 runs (31 atoms): 8,474 to 15,581 s each on 32 vCPUs (Intel Xeon).", "search for a reaction's path, with the learned potential OrbMol-v2, 3 runs (31 atoms): 862 to 3,160 s each on 16 vCPUs (AMD EPYC, Intel Xeon).", "ωB97X-D3(BJ) saddle search and vibrations, and single points in four functionals, in PySCF (31 atoms): 3,274 s on 32 vCPUs (AMD EPYC).", "ωB97X-D3(BJ) relaxation of a complex, its vibrations, and single points in four functionals, in PySCF (31 atoms): 5,536 s on 32 vCPUs (AMD EPYC)."]}